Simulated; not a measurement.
{"series": "Local modes of C_O–La_Hf in monoclinic HfO₂, by charge", "what_changes": "the charge", "about": "These values are gathered from the members' own records, and the series may have further members that aren't given here. A pair of members is compared in the methods that have both. The methods disagree on it if two put it in opposite orders, each by more than any stated margin, and it's otherwise too close to tell if one is within that margin. Signs are counted likewise. A percentage is null where the mean size is within the margin. Agreement between methods doesn't show that they're right.", "quantities": [{"quantity": "the harmonic wavenumber of the highest local vibrational mode of the defect's light atoms and their neighbours, in cm⁻¹", "methods_and_checks": ["Plane-wave PAW DFT in VASP, by finite displacements, in cells of 64 to 224 sites. Each method relaxes the defect itself, on one fixed lattice. A mode counts as local only outside the host's phonon bands, so a defect with none may still vibrate faster than one whose mode lies in a gap between them. Another method's value is for the mode that is highest in r²SCAN, though it may not be that method's own highest. It's r²SCAN's value times their ratio, which may be from a smaller cell or fewer k-points. A small v is a vacancy. For modes of heavier atoms, r²SCAN passed a check against 45 measured lines in semiconductors, with none in an oxide. It found no mode for one. Its harmonic values of the rest were 2.0% off on average and 9% at worst, and its changes between defects in one host were 8% off, with the right sign in 269 of the 270 that were over 3%. HSE06 was about 2% off, and PBEsol and RPBE 3 to 4% too low."], "members": [{"member": "-1", "note": "In r²SCAN it lies 8% above the host's phonon bands. The light atom with the largest share is C (84%), which is nearest to O at 1.57 Å and Hf at 2.08 Å.", "r²SCAN": 886.0, "HSE06": 887.0, "PBEsol": 870.0, "RPBE": 878.0}, {"member": "0", "note": "In r²SCAN it lies 24% above the host's phonon bands. The light atom with the largest share is C (57%), which is nearest to O at 1.41 Å and Hf at 2.12 Å.", "r²SCAN": 1020.0, "HSE06": 1078.0, "PBEsol": 1028.0, "RPBE": 1005.0}, {"member": "+3", "note": "In r²SCAN it lies 61% above the host's phonon bands. The light atom with the largest share is C (61%), which is nearest to O at 1.30 Å and O at 1.33 Å.", "r²SCAN": 1322.0, "PBEsol": 1301.0, "RPBE": 1296.0}], "agreement": {"margin": 10.0, "all methods": {"on_each_member's_sign": {"agree": 3, "disagree": 0}, "on_each_pair's_order": {"agree": 3, "disagree": 0}}, "PBEsol against r²SCAN": {"on_each_member's_sign": {"agree": 3, "disagree": 0}, "on_each_pair's_order": {"agree": 3, "disagree": 0}, "mean_difference": -9.67, "mean_absolute_difference_as_percent_of_the_mean_size": 1.4, "mean_absolute_difference_in_changes_between_members_as_percent_of_their_mean_size": 6.7}, "RPBE against r²SCAN": {"on_each_member's_sign": {"agree": 3, "disagree": 0}, "on_each_pair's_order": {"agree": 3, "disagree": 0}, "mean_difference": -16.3, "mean_absolute_difference_as_percent_of_the_mean_size": 1.5, "mean_absolute_difference_in_changes_between_members_as_percent_of_their_mean_size": 4.1}, "HSE06 against r²SCAN": {"on_each_member's_sign": {"agree": 2, "disagree": 0}, "on_each_pair's_order": {"agree": 1, "disagree": 0}, "mean_difference": 29.5, "mean_absolute_difference_as_percent_of_the_mean_size": 3.1, "mean_absolute_difference_in_changes_between_members_as_percent_of_their_mean_size": 42.5}}}]}